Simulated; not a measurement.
{"series": "Thermal ALD on Mo(111) from MoO2(acac)2", "what_changes": "the co-reactant", "about": "These values are gathered from the members' own records, and the series may have further members that aren't given here. A pair of members is compared in the methods that have both. The methods disagree on it if two put it in opposite orders, each by more than any stated margin, and it's otherwise too close to tell if one is within that margin. Signs are counted likewise. A percentage is null where the mean size is within the margin. Agreement between methods doesn't show that they're right.", "quantities": [{"quantity": "the lowest temperature at which the film grows, limited or not, in K", "methods_and_checks": ["Our own mean-field simulations of thermal ALD on one face of the film, every 25 °C from 50 to 650 °C, with rate constants from plane-wave DFT: rev-vdW-DF2's structures and vibrations, and each functional's single points. Doses are 10 Pa of the precursor for 2 s and 100 Pa of each co-reactant for 10 s. optB88-vdW is close kin to rev-vdW-DF2, and RPBE has no dispersion, which can give a molecule a false barrier to landing. The model has only the film's own surface and buries free carbon only where a quantity says so, so it can miss the decomposition that ends a real window. It assumes that by-products never return, so that an uphill cycle can run, that a dose of Si or B limits itself, and that just one layer of a compound film can react in a cycle, and mixes freely. It also assumes that H and a co-reactant's own species don't crowd the precursor's, though in DFT's layers they do. Many windows rest on that, so a note gives rev-vdW-DF2's value with shared crowding where it differs. Each cycle has its own list of steps, whose choice can change a carbon-bearing precursor's growth hundreds of times, and decide whether there is any. A full layer can jam, since a step's products need their whole size in it, which can give a false lack of growth. Growth can be very sensitive to those sizes: making one residue 7% smaller cut one cycle's a hundredfold, and giving fragments that differ only in H their own sizes, in place of one, moved some onsets by over 200 K, in several functionals alike. Growth counts as the film's where it's near its composition, the precursor doesn't go on depositing with its residues, and no one foreign solid stays favoured, with over one atom a nm² of its foreign elements on the face, through all the doses (in unlimited growth, the precursor's) of the last cycle, or of most of the last ones where they swing. One usually is after some dose, so a real film may be impure. Growth doesn't count as self-limited where a longer dose of the precursor, or of a co-reactant with Al or Zn, was found to raise the deposit steeply, to several layers. All four functionals put every checked deposition from a halide, a carbonyl or RuO4 too far uphill, by about half of its enthalpy's mean size, so a lack of growth, or etching, may be false even where they agree. This model missed our pass mark against published processes (70% of each outcome right, and temperatures within 50 K, better than guessing their median and 75% in order). So did an earlier version, whose cases guided its changes. It ran at its own doses, on flat faces, and is fitted to no case, but wasn't built blind to any. Growth counted, self-limited or not, at any temperature that the paper tried, unless one foreign solid stayed favoured. The figures are rev-vdW-DF2's. Its new cases are too few for a pass. Of 6 processes that grew the metal, it grew it in 3, but all of those are just old cases with one more dose. In 6 that grew an oxide or a nitride, it grew no metal, but nothing else either. For 7 precursors, its temperatures of decomposition were a mean 219 K from the published ones (42% of the absolute temperature; +162 K with its sign), or 120 K (23%; +40 K) if their carbon can become graphite, against 85 K for guessing their median. Many of the published ones are only upper bounds, and one is disputed. On the old cases, which are no test of the changes, it grew the metal in 19 of the 24 that did (RPBE in 4, and rev-vdW-DF2 in 2 if every adsorbate crowds every other), and wrongly in 3 of the 11 that didn't. It was off by 78 K (16%; +58 K) in 18 lowest reported temperatures of growth, against 47 K for guessing, and by 267 K (50%; +255 K) in 8 of decomposition, or 126 K (24%; +37 K) with graphite, against 86 K. Temperatures outside 50 to 650 °C count as those ends, and without graphite 9 of the 15 precursors didn't decompose below 650 °C. Most of the processes that grew the metal burn the ligands of Ru, Rh or Ir, and none confirms the model's growth from a chloride, or of a silicide or an aluminide. The model also missed our pass mark on published processes for Co, Cu, Ni, Pt, W and four nitrides, with no silicide or aluminide among them. They were listed beforehand, but the model was then changed after runs on closely related cycles, and a few weren't calculated. In rev-vdW-DF2 it grew the metal in 13 of 15 that did (7 if every adsorbate crowds every other, and 4 in RPBE), though two of those were only a Cu precursor's own decomposition. The count stayed at 13 until more of nitrogen's steps were added, which made it 14, but that came after these results had been seen, so the gain is no test. It grew the metal in just 2 of 12 more that had been set aside as poorer tests. It grew a conducting nitride in 2 of 10 that did, and only from 450 °C. Of 28 that gave an oxide, another nitride or nothing, it wrongly grew the conductor in 11 (4 with that crowding), and nothing in 14. With O₂ or O₃ as the only co-reactant, all 12 processes of Co, Cu, Ni and W really gave oxides, but it gave the metal in 7. It was off by a mean 122 K (23% of the absolute temperature; +89 K with its sign) in 11 lowest reported temperatures of growth, most of all on the nitrides, against 79 K for guessing their median. In 11 temperatures of decomposition, many only bounds and none on Cu or Ni, it was off by 264 K (51%; +264 K), or 135 K (26%; +84 K) with graphite, against 66 K. Those figures count as 650 °C the 2 that didn't grow below that, and the 7 that didn't decompose (1 with graphite)."], "members": [{"member": "Al(CH3)3", "note": "None up to 923 K in rev-vdW-DF2, r²SCAN+rVV10, optB88-vdW and RPBE. As the precursor lands, a ligand already lets go of much of its hold on the metal, so its binding includes that, and its first barriers aren't those of the whole molecule. Whether a search finds such a form is partly chance, and can make similar precursors' binding differ by over 2 eV. The precursor's carbon has no sink in the model's main runs, so any that stays shuts the face, and limits the growth by assumption. A lack of deposition by the precursor alone, or a window's upper end, is therefore no sign that it's stable. In the other limit, if its carbon can also become graphite with no barrier, which may be too easy, the precursor alone first goes on depositing at 475 °C in rev-vdW-DF2. Only bare C atoms and chains become graphite, so any other fragments can jam the face, and delay that by over 100 K."}, {"member": "B2H6", "note": "None up to 923 K in rev-vdW-DF2, r²SCAN+rVV10, optB88-vdW and RPBE. As the precursor lands, a ligand already lets go of much of its hold on the metal, so its binding includes that, and its first barriers aren't those of the whole molecule. Whether a search finds such a form is partly chance, and can make similar precursors' binding differ by over 2 eV. The precursor's carbon has no sink in the model's main runs, so any that stays shuts the face, and limits the growth by assumption. A lack of deposition by the precursor alone, or a window's upper end, is therefore no sign that it's stable. In the other limit, if its carbon can also become graphite with no barrier, which may be too easy, the precursor alone first goes on depositing at 475 °C in rev-vdW-DF2. Only bare C atoms and chains become graphite, so any other fragments can jam the face, and delay that by over 100 K. Near or below the simulated amounts of B*, DFT's layers rebuild the face or react, so their saturation is unsure, and a real face may go on reacting."}, {"member": "CH3OH", "note": "None up to 923 K in rev-vdW-DF2, r²SCAN+rVV10, optB88-vdW and RPBE. The cycles already deposit from 473 K in r²SCAN+rVV10 (solid MoC), and only the favouring of that solid keeps this from counting. How much of it would form wasn't calculated. As the precursor lands, a ligand already lets go of much of its hold on the metal, so its binding includes that, and its first barriers aren't those of the whole molecule. Whether a search finds such a form is partly chance, and can make similar precursors' binding differ by over 2 eV. The precursor's carbon has no sink in the model's main runs, so any that stays shuts the face, and limits the growth by assumption. A lack of deposition by the precursor alone, or a window's upper end, is therefore no sign that it's stable. In the other limit, if its carbon can also become graphite with no barrier, which may be too easy, the precursor alone first goes on depositing at 475 °C in rev-vdW-DF2. Only bare C atoms and chains become graphite, so any other fragments can jam the face, and delay that by over 100 K."}, {"member": "H2", "note": "None up to 923 K in rev-vdW-DF2, r²SCAN+rVV10, optB88-vdW and RPBE. As the precursor lands, a ligand already lets go of much of its hold on the metal, so its binding includes that, and its first barriers aren't those of the whole molecule. Whether a search finds such a form is partly chance, and can make similar precursors' binding differ by over 2 eV. The precursor's carbon has no sink in the model's main runs, so any that stays shuts the face, and limits the growth by assumption. A lack of deposition by the precursor alone, or a window's upper end, is therefore no sign that it's stable. In the other limit, if its carbon can also become graphite with no barrier, which may be too easy, the precursor alone first goes on depositing at 475 °C in rev-vdW-DF2. Only bare C atoms and chains become graphite, so any other fragments can jam the face, and delay that by over 100 K."}, {"member": "H2O", "note": "None up to 923 K in rev-vdW-DF2, r²SCAN+rVV10, optB88-vdW and RPBE. As the precursor lands, a ligand already lets go of much of its hold on the metal, so its binding includes that, and its first barriers aren't those of the whole molecule. Whether a search finds such a form is partly chance, and can make similar precursors' binding differ by over 2 eV. The precursor's carbon has no sink in the model's main runs, so any that stays shuts the face, and limits the growth by assumption. A lack of deposition by the precursor alone, or a window's upper end, is therefore no sign that it's stable. In the other limit, if its carbon can also become graphite with no barrier, which may be too easy, the precursor alone first goes on depositing at 475 °C in rev-vdW-DF2. Only bare C atoms and chains become graphite, so any other fragments can jam the face, and delay that by over 100 K. MoO3 leaves as fast as its vapour pressure in the model allows at 625 to 650 °C in rev-vdW-DF2; 300 to 350 °C in RPBE. That rate is an upper bound, and the pressure can be several powers of ten off, so any etching, onset or end of growth there is unsure. Up to 400 °C the film is etched as MoO3 in only some functionals (325 to 400 °C in RPBE), so that may be their error. At 325 °C that gas's vapour pressure is about 1e-17 Pa in rev-vdW-DF2, 1e-21 Pa in r²SCAN+rVV10, 1e-19 Pa in optB88-vdW and 1e-6 Pa in RPBE. In rev-vdW-DF2 at 175 to 650 °C the cycles leave over 1.5 units of adsorbed oxide on each nm². Its crowding is from DFT's layers, which from 5 or 6 units a nm² are two storeys of linked oxide, so a real face may go on oxidising. Those curves are unsure among O*, and any oxyhalides keep their footprints. Near or below the simulated amounts of O*, DFT's layers rebuild the face or react, so their saturation is unsure, and a real face may go on reacting."}, {"member": "HCOOH", "note": "None up to 923 K in rev-vdW-DF2, r²SCAN+rVV10, optB88-vdW and RPBE. With shared crowding, 673 K. As the precursor lands, a ligand already lets go of much of its hold on the metal, so its binding includes that, and its first barriers aren't those of the whole molecule. Whether a search finds such a form is partly chance, and can make similar precursors' binding differ by over 2 eV. The precursor's carbon has no sink in the model's main runs, so any that stays shuts the face, and limits the growth by assumption. A lack of deposition by the precursor alone, or a window's upper end, is therefore no sign that it's stable. In the other limit, if its carbon can also become graphite with no barrier, which may be too easy, the precursor alone first goes on depositing at 475 °C in rev-vdW-DF2. Only bare C atoms and chains become graphite, so any other fragments can jam the face, and delay that by over 100 K. MoO3 leaves as fast as its vapour pressure in the model allows at 625 to 650 °C in rev-vdW-DF2. That rate is an upper bound, and the pressure can be several powers of ten off, so any etching, onset or end of growth there is unsure. At 175 to 250 °C in rev-vdW-DF2; 225 to 250 °C in r²SCAN+rVV10 the cycles don't settle, but swing, and their mean is given. Such swings need the model's uniform layer, and may not be real. In rev-vdW-DF2 at 275 to 650 °C the cycles leave over 1.5 units of adsorbed oxide on each nm². Its crowding is from DFT's layers, which from 5 or 6 units a nm² are two storeys of linked oxide, so a real face may go on oxidising. Those curves are unsure among O*, and any oxyhalides keep their footprints. "}, {"member": "N2H4", "note": "None up to 923 K in rev-vdW-DF2, r²SCAN+rVV10, optB88-vdW and RPBE. The cycles already deposit from 923 K in optB88-vdW (solid Mo2C) and 848 K in RPBE (solid Mo2C), and only the favouring of that solid keeps this from counting. How much of it would form wasn't calculated. As the precursor lands, a ligand already lets go of much of its hold on the metal, so its binding includes that, and its first barriers aren't those of the whole molecule. Whether a search finds such a form is partly chance, and can make similar precursors' binding differ by over 2 eV. The precursor's carbon has no sink in the model's main runs, so any that stays shuts the face, and limits the growth by assumption. A lack of deposition by the precursor alone, or a window's upper end, is therefore no sign that it's stable. In the other limit, if its carbon can also become graphite with no barrier, which may be too easy, the precursor alone first goes on depositing at 475 °C in rev-vdW-DF2. Only bare C atoms and chains become graphite, so any other fragments can jam the face, and delay that by over 100 K. Near or below the simulated amounts of N*, DFT's layers rebuild the face or react, so their saturation is unsure, and a real face may go on reacting."}, {"member": "NH3", "note": "None up to 923 K in rev-vdW-DF2, r²SCAN+rVV10, optB88-vdW and RPBE. The cycles already deposit from 923 K in RPBE (solid Mo2C), and only the favouring of that solid keeps this from counting. How much of it would form wasn't calculated. As the precursor lands, a ligand already lets go of much of its hold on the metal, so its binding includes that, and its first barriers aren't those of the whole molecule. Whether a search finds such a form is partly chance, and can make similar precursors' binding differ by over 2 eV. The precursor's carbon has no sink in the model's main runs, so any that stays shuts the face, and limits the growth by assumption. A lack of deposition by the precursor alone, or a window's upper end, is therefore no sign that it's stable. In the other limit, if its carbon can also become graphite with no barrier, which may be too easy, the precursor alone first goes on depositing at 475 °C in rev-vdW-DF2. Only bare C atoms and chains become graphite, so any other fragments can jam the face, and delay that by over 100 K. Near or below the simulated amounts of N*, DFT's layers rebuild the face or react, so their saturation is unsure, and a real face may go on reacting."}, {"member": "O2", "note": "None up to 923 K in rev-vdW-DF2, r²SCAN+rVV10, optB88-vdW and RPBE. The cycles already deposit from 773 K in rev-vdW-DF2 (solid MoC), 823 K in r²SCAN+rVV10 (solid C), 798 K in optB88-vdW (solid C) and 748 K in RPBE (solid Mo2C), and only the favouring of that solid keeps this from counting. How much of it would form wasn't calculated. With O2 or O3 alone, all 12 checked published processes of Co, Cu, Ni and W gave oxides, which can't grow in these cycles, so the growth of metallic Mo is probably false. As the precursor lands, a ligand already lets go of much of its hold on the metal, so its binding includes that, and its first barriers aren't those of the whole molecule. Whether a search finds such a form is partly chance, and can make similar precursors' binding differ by over 2 eV. The precursor's carbon has no sink in the model's main runs, so any that stays shuts the face, and limits the growth by assumption. A lack of deposition by the precursor alone, or a window's upper end, is therefore no sign that it's stable. In the other limit, if its carbon can also become graphite with no barrier, which may be too easy, the precursor alone first goes on depositing at 475 °C in rev-vdW-DF2. Only bare C atoms and chains become graphite, so any other fragments can jam the face, and delay that by over 100 K. MoO2 or MoO3 leaves as fast as its vapour pressure in the model allows at 650 °C in rev-vdW-DF2; 350 to 375 and 625 to 650 °C in RPBE. That rate is an upper bound, and the pressure can be several powers of ten off, so any etching, onset or end of growth there is unsure. Up to 400 °C the film is etched as MoO3 in only some functionals (350 to 400 °C in RPBE), so that may be their error. At 350 °C that gas's vapour pressure is about 1e-16 Pa in rev-vdW-DF2, 1e-20 Pa in r²SCAN+rVV10, 1e-17 Pa in optB88-vdW and 1e-5 Pa in RPBE. Near or below the simulated amounts of O*, DFT's layers rebuild the face or react, so their saturation is unsure, and a real face may go on reacting."}, {"member": "O2 and then H2", "note": "With shared crowding, 923 K. The cycles already deposit from 748 K in RPBE (solid Mo2C), and only the favouring of that solid keeps this from counting. How much of it would form wasn't calculated. At 400 °C rev-vdW-DF2 favours solid C after MoO2(acac)2, by 0.56 eV an atom; and C after O2, by 3.16 eV an atom. The model keeps such atoms on top, for another dose to remove, so a real film may be less pure, or that solid. As the precursor lands, a ligand already lets go of much of its hold on the metal, so its binding includes that, and its first barriers aren't those of the whole molecule. Whether a search finds such a form is partly chance, and can make similar precursors' binding differ by over 2 eV. The precursor's carbon has no sink in the model's main runs, so any that stays shuts the face, and limits the growth by assumption. A lack of deposition by the precursor alone, or a window's upper end, is therefore no sign that it's stable. In the other limit, if its carbon can also become graphite with no barrier, which may be too easy, the precursor alone first goes on depositing at 475 °C in rev-vdW-DF2. Only bare C atoms and chains become graphite, so any other fragments can jam the face, and delay that by over 100 K. MoO2 or MoO3 leaves as fast as its vapour pressure in the model allows at 650 °C in rev-vdW-DF2; 325 to 350 and 625 to 650 °C in RPBE. That rate is an upper bound, and the pressure can be several powers of ten off, so any etching, onset or end of growth there is unsure. At 400 °C in r²SCAN+rVV10 the cycles don't settle, but swing, and their mean is given. Such swings need the model's uniform layer, and may not be real. Up to 400 °C the film is etched as MoO3 in only some functionals (325 to 400 °C in RPBE), so that may be their error. At 325 °C that gas's vapour pressure is about 1e-17 Pa in rev-vdW-DF2, 1e-21 Pa in r²SCAN+rVV10, 1e-19 Pa in optB88-vdW and 1e-6 Pa in RPBE. In rev-vdW-DF2 at 175 to 500 and 650 °C the cycles leave over 1.5 units of adsorbed oxide on each nm². Its crowding is from DFT's layers, which from 5 or 6 units a nm² are two storeys of linked oxide, so a real face may go on oxidising. Those curves are unsure among O*, and any oxyhalides keep their footprints. Near or below the simulated amounts of O*, DFT's layers rebuild the face or react, so their saturation is unsure, and a real face may go on reacting.", "rev-vdW-DF2": 673.0, "r²SCAN+rVV10": 698.0, "optB88-vdW": 698.0, "RPBE": 798.0}, {"member": "O3", "note": "None up to 923 K in rev-vdW-DF2, r²SCAN+rVV10, optB88-vdW and RPBE. The cycles already deposit from 773 K in rev-vdW-DF2 (solid MoC), 823 K in r²SCAN+rVV10 (solid C), 798 K in optB88-vdW (solid C) and 748 K in RPBE (solid Mo2C), and only the favouring of that solid keeps this from counting. How much of it would form wasn't calculated. With O2 or O3 alone, all 12 checked published processes of Co, Cu, Ni and W gave oxides, which can't grow in these cycles, so the growth of metallic Mo is probably false. As the precursor lands, a ligand already lets go of much of its hold on the metal, so its binding includes that, and its first barriers aren't those of the whole molecule. Whether a search finds such a form is partly chance, and can make similar precursors' binding differ by over 2 eV. The precursor's carbon has no sink in the model's main runs, so any that stays shuts the face, and limits the growth by assumption. A lack of deposition by the precursor alone, or a window's upper end, is therefore no sign that it's stable. In the other limit, if its carbon can also become graphite with no barrier, which may be too easy, the precursor alone first goes on depositing at 475 °C in rev-vdW-DF2. Only bare C atoms and chains become graphite, so any other fragments can jam the face, and delay that by over 100 K. MoO2 or MoO3 leaves as fast as its vapour pressure in the model allows at 650 °C in rev-vdW-DF2; 350 to 375 and 625 to 650 °C in RPBE. That rate is an upper bound, and the pressure can be several powers of ten off, so any etching, onset or end of growth there is unsure. Up to 400 °C the film is etched as MoO3 in only some functionals (350 to 400 °C in RPBE), so that may be their error. At 350 °C that gas's vapour pressure is about 1e-16 Pa in rev-vdW-DF2, 1e-20 Pa in r²SCAN+rVV10, 1e-17 Pa in optB88-vdW and 1e-5 Pa in RPBE. Near or below the simulated amounts of O*, DFT's layers rebuild the face or react, so their saturation is unsure, and a real face may go on reacting."}, {"member": "O3 and then H2", "note": "With shared crowding, 923 K. The cycles already deposit from 748 K in RPBE (solid Mo2C), and only the favouring of that solid keeps this from counting. How much of it would form wasn't calculated. At 400 °C rev-vdW-DF2 favours solid C after MoO2(acac)2, by 0.56 eV an atom; and C after O3, by 3.17 eV an atom. The model keeps such atoms on top, for another dose to remove, so a real film may be less pure, or that solid. As the precursor lands, a ligand already lets go of much of its hold on the metal, so its binding includes that, and its first barriers aren't those of the whole molecule. Whether a search finds such a form is partly chance, and can make similar precursors' binding differ by over 2 eV. The precursor's carbon has no sink in the model's main runs, so any that stays shuts the face, and limits the growth by assumption. A lack of deposition by the precursor alone, or a window's upper end, is therefore no sign that it's stable. In the other limit, if its carbon can also become graphite with no barrier, which may be too easy, the precursor alone first goes on depositing at 475 °C in rev-vdW-DF2. Only bare C atoms and chains become graphite, so any other fragments can jam the face, and delay that by over 100 K. MoO2 or MoO3 leaves as fast as its vapour pressure in the model allows at 325 to 350 and 625 to 650 °C in RPBE. That rate is an upper bound, and the pressure can be several powers of ten off, so any etching, onset or end of growth there is unsure. At 400 °C in r²SCAN+rVV10 the cycles don't settle, but swing, and their mean is given. Such swings need the model's uniform layer, and may not be real. Up to 400 °C the film is etched as MoO3 in only some functionals (325 to 400 °C in RPBE), so that may be their error. At 325 °C that gas's vapour pressure is about 1e-17 Pa in rev-vdW-DF2, 1e-21 Pa in r²SCAN+rVV10, 1e-19 Pa in optB88-vdW and 1e-6 Pa in RPBE. In rev-vdW-DF2 at 175 to 500 and 650 °C the cycles leave over 1.5 units of adsorbed oxide on each nm². Its crowding is from DFT's layers, which from 5 or 6 units a nm² are two storeys of linked oxide, so a real face may go on oxidising. Those curves are unsure among O*, and any oxyhalides keep their footprints. Near or below the simulated amounts of O*, DFT's layers rebuild the face or react, so their saturation is unsure, and a real face may go on reacting.", "rev-vdW-DF2": 673.0, "r²SCAN+rVV10": 698.0, "optB88-vdW": 698.0, "RPBE": 798.0}, {"member": "Si2H6", "note": "None up to 923 K in rev-vdW-DF2, r²SCAN+rVV10, optB88-vdW and RPBE. As the precursor lands, a ligand already lets go of much of its hold on the metal, so its binding includes that, and its first barriers aren't those of the whole molecule. Whether a search finds such a form is partly chance, and can make similar precursors' binding differ by over 2 eV. The precursor's carbon has no sink in the model's main runs, so any that stays shuts the face, and limits the growth by assumption. A lack of deposition by the precursor alone, or a window's upper end, is therefore no sign that it's stable. In the other limit, if its carbon can also become graphite with no barrier, which may be too easy, the precursor alone first goes on depositing at 475 °C in rev-vdW-DF2. Only bare C atoms and chains become graphite, so any other fragments can jam the face, and delay that by over 100 K."}, {"member": "SiH4", "note": "None up to 923 K in rev-vdW-DF2, r²SCAN+rVV10, optB88-vdW and RPBE. As the precursor lands, a ligand already lets go of much of its hold on the metal, so its binding includes that, and its first barriers aren't those of the whole molecule. Whether a search finds such a form is partly chance, and can make similar precursors' binding differ by over 2 eV. The precursor's carbon has no sink in the model's main runs, so any that stays shuts the face, and limits the growth by assumption. A lack of deposition by the precursor alone, or a window's upper end, is therefore no sign that it's stable. In the other limit, if its carbon can also become graphite with no barrier, which may be too easy, the precursor alone first goes on depositing at 475 °C in rev-vdW-DF2. Only bare C atoms and chains become graphite, so any other fragments can jam the face, and delay that by over 100 K."}], "agreement": {"margin": 25.0, "all methods but RPBE": {"on_each_member's_sign": {"agree": 2, "disagree": 0}, "on_each_pair's_order": {"agree": 0, "disagree": 0, "too_close_to_tell": 1}}, "all methods": {"on_each_member's_sign": {"agree": 2, "disagree": 0}, "on_each_pair's_order": {"agree": 0, "disagree": 0, "too_close_to_tell": 1}}, "r²SCAN+rVV10 against rev-vdW-DF2": {"on_each_member's_sign": {"agree": 2, "disagree": 0}, "on_each_pair's_order": {"agree": 0, "disagree": 0, "too_close_to_tell": 1}, "mean_difference": 25.0, "mean_absolute_difference_as_percent_of_the_mean_size": 3.7, "mean_absolute_difference_in_changes_between_members_as_percent_of_their_mean_size": null}, "optB88-vdW against rev-vdW-DF2": {"on_each_member's_sign": {"agree": 2, "disagree": 0}, "on_each_pair's_order": {"agree": 0, "disagree": 0, "too_close_to_tell": 1}, "mean_difference": 25.0, "mean_absolute_difference_as_percent_of_the_mean_size": 3.7, "mean_absolute_difference_in_changes_between_members_as_percent_of_their_mean_size": null}, "RPBE against rev-vdW-DF2": {"on_each_member's_sign": {"agree": 2, "disagree": 0}, "on_each_pair's_order": {"agree": 0, "disagree": 0, "too_close_to_tell": 1}, "mean_difference": 125.0, "mean_absolute_difference_as_percent_of_the_mean_size": 18.6, "mean_absolute_difference_in_changes_between_members_as_percent_of_their_mean_size": null}}}, {"quantity": "the width of the film's window of self-limited growth up to 400 °C, in K (25 for each temperature in it)", "methods_and_checks": ["Our own mean-field simulations of thermal ALD on one face of the film, every 25 °C from 50 to 650 °C, with rate constants from plane-wave DFT: rev-vdW-DF2's structures and vibrations, and each functional's single points. Doses are 10 Pa of the precursor for 2 s and 100 Pa of each co-reactant for 10 s. optB88-vdW is close kin to rev-vdW-DF2, and RPBE has no dispersion, which can give a molecule a false barrier to landing. The model has only the film's own surface and buries free carbon only where a quantity says so, so it can miss the decomposition that ends a real window. It assumes that by-products never return, so that an uphill cycle can run, that a dose of Si or B limits itself, and that just one layer of a compound film can react in a cycle, and mixes freely. It also assumes that H and a co-reactant's own species don't crowd the precursor's, though in DFT's layers they do. Many windows rest on that, so a note gives rev-vdW-DF2's value with shared crowding where it differs. Each cycle has its own list of steps, whose choice can change a carbon-bearing precursor's growth hundreds of times, and decide whether there is any. A full layer can jam, since a step's products need their whole size in it, which can give a false lack of growth. Growth can be very sensitive to those sizes: making one residue 7% smaller cut one cycle's a hundredfold, and giving fragments that differ only in H their own sizes, in place of one, moved some onsets by over 200 K, in several functionals alike. Growth counts as the film's where it's near its composition, the precursor doesn't go on depositing with its residues, and no one foreign solid stays favoured, with over one atom a nm² of its foreign elements on the face, through all the doses (in unlimited growth, the precursor's) of the last cycle, or of most of the last ones where they swing. One usually is after some dose, so a real film may be impure. Growth doesn't count as self-limited where a longer dose of the precursor, or of a co-reactant with Al or Zn, was found to raise the deposit steeply, to several layers. All four functionals put every checked deposition from a halide, a carbonyl or RuO4 too far uphill, by about half of its enthalpy's mean size, so a lack of growth, or etching, may be false even where they agree. This model missed our pass mark against published processes (70% of each outcome right, and temperatures within 50 K, better than guessing their median and 75% in order). So did an earlier version, whose cases guided its changes. It ran at its own doses, on flat faces, and is fitted to no case, but wasn't built blind to any. Growth counted, self-limited or not, at any temperature that the paper tried, unless one foreign solid stayed favoured. The figures are rev-vdW-DF2's. Its new cases are too few for a pass. Of 6 processes that grew the metal, it grew it in 3, but all of those are just old cases with one more dose. In 6 that grew an oxide or a nitride, it grew no metal, but nothing else either. For 7 precursors, its temperatures of decomposition were a mean 219 K from the published ones (42% of the absolute temperature; +162 K with its sign), or 120 K (23%; +40 K) if their carbon can become graphite, against 85 K for guessing their median. Many of the published ones are only upper bounds, and one is disputed. On the old cases, which are no test of the changes, it grew the metal in 19 of the 24 that did (RPBE in 4, and rev-vdW-DF2 in 2 if every adsorbate crowds every other), and wrongly in 3 of the 11 that didn't. It was off by 78 K (16%; +58 K) in 18 lowest reported temperatures of growth, against 47 K for guessing, and by 267 K (50%; +255 K) in 8 of decomposition, or 126 K (24%; +37 K) with graphite, against 86 K. Temperatures outside 50 to 650 °C count as those ends, and without graphite 9 of the 15 precursors didn't decompose below 650 °C. Most of the processes that grew the metal burn the ligands of Ru, Rh or Ir, and none confirms the model's growth from a chloride, or of a silicide or an aluminide. The model also missed our pass mark on published processes for Co, Cu, Ni, Pt, W and four nitrides, with no silicide or aluminide among them. They were listed beforehand, but the model was then changed after runs on closely related cycles, and a few weren't calculated. In rev-vdW-DF2 it grew the metal in 13 of 15 that did (7 if every adsorbate crowds every other, and 4 in RPBE), though two of those were only a Cu precursor's own decomposition. The count stayed at 13 until more of nitrogen's steps were added, which made it 14, but that came after these results had been seen, so the gain is no test. It grew the metal in just 2 of 12 more that had been set aside as poorer tests. It grew a conducting nitride in 2 of 10 that did, and only from 450 °C. Of 28 that gave an oxide, another nitride or nothing, it wrongly grew the conductor in 11 (4 with that crowding), and nothing in 14. With O₂ or O₃ as the only co-reactant, all 12 processes of Co, Cu, Ni and W really gave oxides, but it gave the metal in 7. It was off by a mean 122 K (23% of the absolute temperature; +89 K with its sign) in 11 lowest reported temperatures of growth, most of all on the nitrides, against 79 K for guessing their median. In 11 temperatures of decomposition, many only bounds and none on Cu or Ni, it was off by 264 K (51%; +264 K), or 135 K (26%; +84 K) with graphite, against 66 K. Those figures count as 650 °C the 2 that didn't grow below that, and the 7 that didn't decompose (1 with graphite)."], "members": [{"member": "Al(CH3)3", "note": "As the precursor lands, a ligand already lets go of much of its hold on the metal, so its binding includes that, and its first barriers aren't those of the whole molecule. Whether a search finds such a form is partly chance, and can make similar precursors' binding differ by over 2 eV. The precursor's carbon has no sink in the model's main runs, so any that stays shuts the face, and limits the growth by assumption. A lack of deposition by the precursor alone, or a window's upper end, is therefore no sign that it's stable. In the other limit, if its carbon can also become graphite with no barrier, which may be too easy, the precursor alone first goes on depositing at 475 °C in rev-vdW-DF2. Only bare C atoms and chains become graphite, so any other fragments can jam the face, and delay that by over 100 K.", "rev-vdW-DF2": 0.0, "r²SCAN+rVV10": 0.0, "optB88-vdW": 0.0, "RPBE": 0.0}, {"member": "B2H6", "note": "As the precursor lands, a ligand already lets go of much of its hold on the metal, so its binding includes that, and its first barriers aren't those of the whole molecule. Whether a search finds such a form is partly chance, and can make similar precursors' binding differ by over 2 eV. The precursor's carbon has no sink in the model's main runs, so any that stays shuts the face, and limits the growth by assumption. A lack of deposition by the precursor alone, or a window's upper end, is therefore no sign that it's stable. In the other limit, if its carbon can also become graphite with no barrier, which may be too easy, the precursor alone first goes on depositing at 475 °C in rev-vdW-DF2. Only bare C atoms and chains become graphite, so any other fragments can jam the face, and delay that by over 100 K. Near or below the simulated amounts of B*, DFT's layers rebuild the face or react, so their saturation is unsure, and a real face may go on reacting.", "rev-vdW-DF2": 0.0, "r²SCAN+rVV10": 0.0, "optB88-vdW": 0.0, "RPBE": 0.0}, {"member": "CH3OH", "note": "As the precursor lands, a ligand already lets go of much of its hold on the metal, so its binding includes that, and its first barriers aren't those of the whole molecule. Whether a search finds such a form is partly chance, and can make similar precursors' binding differ by over 2 eV. The precursor's carbon has no sink in the model's main runs, so any that stays shuts the face, and limits the growth by assumption. A lack of deposition by the precursor alone, or a window's upper end, is therefore no sign that it's stable. In the other limit, if its carbon can also become graphite with no barrier, which may be too easy, the precursor alone first goes on depositing at 475 °C in rev-vdW-DF2. Only bare C atoms and chains become graphite, so any other fragments can jam the face, and delay that by over 100 K.", "rev-vdW-DF2": 0.0, "r²SCAN+rVV10": 0.0, "optB88-vdW": 0.0, "RPBE": 0.0}, {"member": "H2", "note": "As the precursor lands, a ligand already lets go of much of its hold on the metal, so its binding includes that, and its first barriers aren't those of the whole molecule. Whether a search finds such a form is partly chance, and can make similar precursors' binding differ by over 2 eV. The precursor's carbon has no sink in the model's main runs, so any that stays shuts the face, and limits the growth by assumption. A lack of deposition by the precursor alone, or a window's upper end, is therefore no sign that it's stable. In the other limit, if its carbon can also become graphite with no barrier, which may be too easy, the precursor alone first goes on depositing at 475 °C in rev-vdW-DF2. Only bare C atoms and chains become graphite, so any other fragments can jam the face, and delay that by over 100 K.", "rev-vdW-DF2": 0.0, "r²SCAN+rVV10": 0.0, "optB88-vdW": 0.0, "RPBE": 0.0}, {"member": "H2O", "note": "As the precursor lands, a ligand already lets go of much of its hold on the metal, so its binding includes that, and its first barriers aren't those of the whole molecule. Whether a search finds such a form is partly chance, and can make similar precursors' binding differ by over 2 eV. The precursor's carbon has no sink in the model's main runs, so any that stays shuts the face, and limits the growth by assumption. A lack of deposition by the precursor alone, or a window's upper end, is therefore no sign that it's stable. In the other limit, if its carbon can also become graphite with no barrier, which may be too easy, the precursor alone first goes on depositing at 475 °C in rev-vdW-DF2. Only bare C atoms and chains become graphite, so any other fragments can jam the face, and delay that by over 100 K. MoO3 leaves as fast as its vapour pressure in the model allows at 625 to 650 °C in rev-vdW-DF2; 300 to 350 °C in RPBE. That rate is an upper bound, and the pressure can be several powers of ten off, so any etching, onset or end of growth there is unsure. Up to 400 °C the film is etched as MoO3 in only some functionals (325 to 400 °C in RPBE), so that may be their error. At 325 °C that gas's vapour pressure is about 1e-17 Pa in rev-vdW-DF2, 1e-21 Pa in r²SCAN+rVV10, 1e-19 Pa in optB88-vdW and 1e-6 Pa in RPBE. In rev-vdW-DF2 at 175 to 650 °C the cycles leave over 1.5 units of adsorbed oxide on each nm². Its crowding is from DFT's layers, which from 5 or 6 units a nm² are two storeys of linked oxide, so a real face may go on oxidising. Those curves are unsure among O*, and any oxyhalides keep their footprints. Near or below the simulated amounts of O*, DFT's layers rebuild the face or react, so their saturation is unsure, and a real face may go on reacting.", "rev-vdW-DF2": 0.0, "r²SCAN+rVV10": 0.0, "optB88-vdW": 0.0, "RPBE": 0.0}, {"member": "HCOOH", "note": "With shared crowding, 25 K. As the precursor lands, a ligand already lets go of much of its hold on the metal, so its binding includes that, and its first barriers aren't those of the whole molecule. Whether a search finds such a form is partly chance, and can make similar precursors' binding differ by over 2 eV. The precursor's carbon has no sink in the model's main runs, so any that stays shuts the face, and limits the growth by assumption. A lack of deposition by the precursor alone, or a window's upper end, is therefore no sign that it's stable. In the other limit, if its carbon can also become graphite with no barrier, which may be too easy, the precursor alone first goes on depositing at 475 °C in rev-vdW-DF2. Only bare C atoms and chains become graphite, so any other fragments can jam the face, and delay that by over 100 K. MoO3 leaves as fast as its vapour pressure in the model allows at 625 to 650 °C in rev-vdW-DF2. That rate is an upper bound, and the pressure can be several powers of ten off, so any etching, onset or end of growth there is unsure. At 175 to 250 °C in rev-vdW-DF2; 225 to 250 °C in r²SCAN+rVV10 the cycles don't settle, but swing, and their mean is given. Such swings need the model's uniform layer, and may not be real. In rev-vdW-DF2 at 275 to 650 °C the cycles leave over 1.5 units of adsorbed oxide on each nm². Its crowding is from DFT's layers, which from 5 or 6 units a nm² are two storeys of linked oxide, so a real face may go on oxidising. Those curves are unsure among O*, and any oxyhalides keep their footprints. ", "rev-vdW-DF2": 0.0, "r²SCAN+rVV10": 0.0, "optB88-vdW": 0.0, "RPBE": 0.0}, {"member": "N2H4", "note": "As the precursor lands, a ligand already lets go of much of its hold on the metal, so its binding includes that, and its first barriers aren't those of the whole molecule. Whether a search finds such a form is partly chance, and can make similar precursors' binding differ by over 2 eV. The precursor's carbon has no sink in the model's main runs, so any that stays shuts the face, and limits the growth by assumption. A lack of deposition by the precursor alone, or a window's upper end, is therefore no sign that it's stable. In the other limit, if its carbon can also become graphite with no barrier, which may be too easy, the precursor alone first goes on depositing at 475 °C in rev-vdW-DF2. Only bare C atoms and chains become graphite, so any other fragments can jam the face, and delay that by over 100 K. Near or below the simulated amounts of N*, DFT's layers rebuild the face or react, so their saturation is unsure, and a real face may go on reacting.", "rev-vdW-DF2": 0.0, "r²SCAN+rVV10": 0.0, "optB88-vdW": 0.0, "RPBE": 0.0}, {"member": "NH3", "note": "As the precursor lands, a ligand already lets go of much of its hold on the metal, so its binding includes that, and its first barriers aren't those of the whole molecule. Whether a search finds such a form is partly chance, and can make similar precursors' binding differ by over 2 eV. The precursor's carbon has no sink in the model's main runs, so any that stays shuts the face, and limits the growth by assumption. A lack of deposition by the precursor alone, or a window's upper end, is therefore no sign that it's stable. In the other limit, if its carbon can also become graphite with no barrier, which may be too easy, the precursor alone first goes on depositing at 475 °C in rev-vdW-DF2. Only bare C atoms and chains become graphite, so any other fragments can jam the face, and delay that by over 100 K. Near or below the simulated amounts of N*, DFT's layers rebuild the face or react, so their saturation is unsure, and a real face may go on reacting.", "rev-vdW-DF2": 0.0, "r²SCAN+rVV10": 0.0, "optB88-vdW": 0.0, "RPBE": 0.0}, {"member": "O2", "note": "With O2 or O3 alone, all 12 checked published processes of Co, Cu, Ni and W gave oxides, which can't grow in these cycles, so the growth of metallic Mo is probably false. As the precursor lands, a ligand already lets go of much of its hold on the metal, so its binding includes that, and its first barriers aren't those of the whole molecule. Whether a search finds such a form is partly chance, and can make similar precursors' binding differ by over 2 eV. The precursor's carbon has no sink in the model's main runs, so any that stays shuts the face, and limits the growth by assumption. A lack of deposition by the precursor alone, or a window's upper end, is therefore no sign that it's stable. In the other limit, if its carbon can also become graphite with no barrier, which may be too easy, the precursor alone first goes on depositing at 475 °C in rev-vdW-DF2. Only bare C atoms and chains become graphite, so any other fragments can jam the face, and delay that by over 100 K. MoO2 or MoO3 leaves as fast as its vapour pressure in the model allows at 650 °C in rev-vdW-DF2; 350 to 375 and 625 to 650 °C in RPBE. That rate is an upper bound, and the pressure can be several powers of ten off, so any etching, onset or end of growth there is unsure. Up to 400 °C the film is etched as MoO3 in only some functionals (350 to 400 °C in RPBE), so that may be their error. At 350 °C that gas's vapour pressure is about 1e-16 Pa in rev-vdW-DF2, 1e-20 Pa in r²SCAN+rVV10, 1e-17 Pa in optB88-vdW and 1e-5 Pa in RPBE. Near or below the simulated amounts of O*, DFT's layers rebuild the face or react, so their saturation is unsure, and a real face may go on reacting.", "rev-vdW-DF2": 0.0, "r²SCAN+rVV10": 0.0, "optB88-vdW": 0.0, "RPBE": 0.0}, {"member": "O2 and then H2", "note": "With shared crowding, 0 K. At 400 °C rev-vdW-DF2 favours solid C after MoO2(acac)2, by 0.56 eV an atom; and C after O2, by 3.16 eV an atom. The model keeps such atoms on top, for another dose to remove, so a real film may be less pure, or that solid. As the precursor lands, a ligand already lets go of much of its hold on the metal, so its binding includes that, and its first barriers aren't those of the whole molecule. Whether a search finds such a form is partly chance, and can make similar precursors' binding differ by over 2 eV. The precursor's carbon has no sink in the model's main runs, so any that stays shuts the face, and limits the growth by assumption. A lack of deposition by the precursor alone, or a window's upper end, is therefore no sign that it's stable. In the other limit, if its carbon can also become graphite with no barrier, which may be too easy, the precursor alone first goes on depositing at 475 °C in rev-vdW-DF2. Only bare C atoms and chains become graphite, so any other fragments can jam the face, and delay that by over 100 K. MoO2 or MoO3 leaves as fast as its vapour pressure in the model allows at 650 °C in rev-vdW-DF2; 325 to 350 and 625 to 650 °C in RPBE. That rate is an upper bound, and the pressure can be several powers of ten off, so any etching, onset or end of growth there is unsure. At 400 °C in r²SCAN+rVV10 the cycles don't settle, but swing, and their mean is given. Such swings need the model's uniform layer, and may not be real. Up to 400 °C the film is etched as MoO3 in only some functionals (325 to 400 °C in RPBE), so that may be their error. At 325 °C that gas's vapour pressure is about 1e-17 Pa in rev-vdW-DF2, 1e-21 Pa in r²SCAN+rVV10, 1e-19 Pa in optB88-vdW and 1e-6 Pa in RPBE. In rev-vdW-DF2 at 175 to 500 and 650 °C the cycles leave over 1.5 units of adsorbed oxide on each nm². Its crowding is from DFT's layers, which from 5 or 6 units a nm² are two storeys of linked oxide, so a real face may go on oxidising. Those curves are unsure among O*, and any oxyhalides keep their footprints. Near or below the simulated amounts of O*, DFT's layers rebuild the face or react, so their saturation is unsure, and a real face may go on reacting.", "rev-vdW-DF2": 25.0, "r²SCAN+rVV10": 0.0, "optB88-vdW": 0.0, "RPBE": 0.0}, {"member": "O3", "note": "With O2 or O3 alone, all 12 checked published processes of Co, Cu, Ni and W gave oxides, which can't grow in these cycles, so the growth of metallic Mo is probably false. As the precursor lands, a ligand already lets go of much of its hold on the metal, so its binding includes that, and its first barriers aren't those of the whole molecule. Whether a search finds such a form is partly chance, and can make similar precursors' binding differ by over 2 eV. The precursor's carbon has no sink in the model's main runs, so any that stays shuts the face, and limits the growth by assumption. A lack of deposition by the precursor alone, or a window's upper end, is therefore no sign that it's stable. In the other limit, if its carbon can also become graphite with no barrier, which may be too easy, the precursor alone first goes on depositing at 475 °C in rev-vdW-DF2. Only bare C atoms and chains become graphite, so any other fragments can jam the face, and delay that by over 100 K. MoO2 or MoO3 leaves as fast as its vapour pressure in the model allows at 650 °C in rev-vdW-DF2; 350 to 375 and 625 to 650 °C in RPBE. That rate is an upper bound, and the pressure can be several powers of ten off, so any etching, onset or end of growth there is unsure. Up to 400 °C the film is etched as MoO3 in only some functionals (350 to 400 °C in RPBE), so that may be their error. At 350 °C that gas's vapour pressure is about 1e-16 Pa in rev-vdW-DF2, 1e-20 Pa in r²SCAN+rVV10, 1e-17 Pa in optB88-vdW and 1e-5 Pa in RPBE. Near or below the simulated amounts of O*, DFT's layers rebuild the face or react, so their saturation is unsure, and a real face may go on reacting.", "rev-vdW-DF2": 0.0, "r²SCAN+rVV10": 0.0, "optB88-vdW": 0.0, "RPBE": 0.0}, {"member": "O3 and then H2", "note": "With shared crowding, 0 K. At 400 °C rev-vdW-DF2 favours solid C after MoO2(acac)2, by 0.56 eV an atom; and C after O3, by 3.17 eV an atom. The model keeps such atoms on top, for another dose to remove, so a real film may be less pure, or that solid. As the precursor lands, a ligand already lets go of much of its hold on the metal, so its binding includes that, and its first barriers aren't those of the whole molecule. Whether a search finds such a form is partly chance, and can make similar precursors' binding differ by over 2 eV. The precursor's carbon has no sink in the model's main runs, so any that stays shuts the face, and limits the growth by assumption. A lack of deposition by the precursor alone, or a window's upper end, is therefore no sign that it's stable. In the other limit, if its carbon can also become graphite with no barrier, which may be too easy, the precursor alone first goes on depositing at 475 °C in rev-vdW-DF2. Only bare C atoms and chains become graphite, so any other fragments can jam the face, and delay that by over 100 K. MoO2 or MoO3 leaves as fast as its vapour pressure in the model allows at 325 to 350 and 625 to 650 °C in RPBE. That rate is an upper bound, and the pressure can be several powers of ten off, so any etching, onset or end of growth there is unsure. At 400 °C in r²SCAN+rVV10 the cycles don't settle, but swing, and their mean is given. Such swings need the model's uniform layer, and may not be real. Up to 400 °C the film is etched as MoO3 in only some functionals (325 to 400 °C in RPBE), so that may be their error. At 325 °C that gas's vapour pressure is about 1e-17 Pa in rev-vdW-DF2, 1e-21 Pa in r²SCAN+rVV10, 1e-19 Pa in optB88-vdW and 1e-6 Pa in RPBE. In rev-vdW-DF2 at 175 to 500 and 650 °C the cycles leave over 1.5 units of adsorbed oxide on each nm². Its crowding is from DFT's layers, which from 5 or 6 units a nm² are two storeys of linked oxide, so a real face may go on oxidising. Those curves are unsure among O*, and any oxyhalides keep their footprints. Near or below the simulated amounts of O*, DFT's layers rebuild the face or react, so their saturation is unsure, and a real face may go on reacting.", "rev-vdW-DF2": 25.0, "r²SCAN+rVV10": 0.0, "optB88-vdW": 0.0, "RPBE": 0.0}, {"member": "Si2H6", "note": "As the precursor lands, a ligand already lets go of much of its hold on the metal, so its binding includes that, and its first barriers aren't those of the whole molecule. Whether a search finds such a form is partly chance, and can make similar precursors' binding differ by over 2 eV. The precursor's carbon has no sink in the model's main runs, so any that stays shuts the face, and limits the growth by assumption. A lack of deposition by the precursor alone, or a window's upper end, is therefore no sign that it's stable. In the other limit, if its carbon can also become graphite with no barrier, which may be too easy, the precursor alone first goes on depositing at 475 °C in rev-vdW-DF2. Only bare C atoms and chains become graphite, so any other fragments can jam the face, and delay that by over 100 K.", "rev-vdW-DF2": 0.0, "r²SCAN+rVV10": 0.0, "optB88-vdW": 0.0, "RPBE": 0.0}, {"member": "SiH4", "note": "As the precursor lands, a ligand already lets go of much of its hold on the metal, so its binding includes that, and its first barriers aren't those of the whole molecule. Whether a search finds such a form is partly chance, and can make similar precursors' binding differ by over 2 eV. The precursor's carbon has no sink in the model's main runs, so any that stays shuts the face, and limits the growth by assumption. A lack of deposition by the precursor alone, or a window's upper end, is therefore no sign that it's stable. In the other limit, if its carbon can also become graphite with no barrier, which may be too easy, the precursor alone first goes on depositing at 475 °C in rev-vdW-DF2. Only bare C atoms and chains become graphite, so any other fragments can jam the face, and delay that by over 100 K.", "rev-vdW-DF2": 0.0, "r²SCAN+rVV10": 0.0, "optB88-vdW": 0.0, "RPBE": 0.0}], "agreement": {"margin": 25.0, "all methods but RPBE": {"on_each_member's_sign": {"agree": 0, "disagree": 0, "too_close_to_tell": 14}, "on_each_pair's_order": {"agree": 0, "disagree": 0, "too_close_to_tell": 91}}, "all methods": {"on_each_member's_sign": {"agree": 0, "disagree": 0, "too_close_to_tell": 14}, "on_each_pair's_order": {"agree": 0, "disagree": 0, "too_close_to_tell": 91}}, "r²SCAN+rVV10 against rev-vdW-DF2": {"on_each_member's_sign": {"agree": 0, "disagree": 0, "too_close_to_tell": 14}, "on_each_pair's_order": {"agree": 0, "disagree": 0, "too_close_to_tell": 91}, "mean_difference": -3.57, "mean_absolute_difference_as_percent_of_the_mean_size": null, "mean_absolute_difference_in_changes_between_members_as_percent_of_their_mean_size": null}, "optB88-vdW against rev-vdW-DF2": {"on_each_member's_sign": {"agree": 0, "disagree": 0, "too_close_to_tell": 14}, "on_each_pair's_order": {"agree": 0, "disagree": 0, "too_close_to_tell": 91}, "mean_difference": -3.57, "mean_absolute_difference_as_percent_of_the_mean_size": null, "mean_absolute_difference_in_changes_between_members_as_percent_of_their_mean_size": null}, "RPBE against rev-vdW-DF2": {"on_each_member's_sign": {"agree": 0, "disagree": 0, "too_close_to_tell": 14}, "on_each_pair's_order": {"agree": 0, "disagree": 0, "too_close_to_tell": 91}, "mean_difference": -3.57, "mean_absolute_difference_as_percent_of_the_mean_size": null, "mean_absolute_difference_in_changes_between_members_as_percent_of_their_mean_size": null}}}]}